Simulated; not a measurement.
{"formula": "Na6AtBr5", "space_group": "C2/m", "property": "orbital make-up of the electronic states", "method": {"name": "r²SCAN+rVV10, with Löwdin's projections of the states", "program": "our DFT code", "known_error": "In our tests on 61 crystals, our DFT code and VASP agreed within 0.05 eV on a centre and 1 point on a share nine times in ten, but another choice of orbitals often changes a share by 10 to 60% of itself, and typically moves a centre by 0.1 eV, or by 0.3 for an early metal's d and 0.7 for a metal's p."}, "notes": ["Our DFT code projects the states on free atoms' orbitals, made orthogonal by Löwdin's method, and our own script averages over energy, so counts and shares are approximate.", "A shell's centre is the mean energy of the middle 80% of its filled states, over all its element's atoms, and its marks are the means around their 10% and 90% points. Its count includes its share of the bonds, so a formally empty shell has one too.", "Energies are from the valence-band top, and states are counted down to −17 eV. A shell may have gaps between its marks, so its centre is a mean and needn't be a level. Weight in a distant band can pull a mark far out, and the centre too.", "The shares of the highest filled and the lowest empty state are means over any states that are degenerate with them. Those within 0.3 eV can differ, since a flatter band nearby can outweigh that state.", "These states are calculated without spin–orbit coupling, which would split At 6p and Br 4p.", "The remaining notes are on the crystal's structure and ground state.", "Nearly all the compounds of At from which the hull is built are copies of like elements' compounds, so a missing competing phase is likelier than usual.", "Spin–orbit coupling, left out unless a result names it, is strong in At. In our r²SCAN tests it raised four astatides' formation energies by 0.2 eV per At atom, lowered KAtF₄'s by as much, and narrowed the astatides' gaps by up to 0.9 eV.", "The gap in r²SCAN+rVV10 is typically 20 to 30% too narrow, by our tests.", "With spin–orbit coupling a gap in r²SCAN+rVV10 is usually too narrow, so it needn't be nearer the real one than the gap without."], "caution": "Some of these results are doubtful; see the notes after them.", "structure": {"cell": {"a": 7.388, "b": 12.788, "c": 7.378, "beta": 109.54}, "sites": [["Na", "4i", 0.2645, 0, 0.7408], ["Na", "8j", 0.2382, 0.3241, 0.7429], ["At", "2a", 0, 0, 0], ["Br", "2d", 0, 0.5, 0.5], ["Br", "4g", 0, 0.3335, 0], ["Br", "4h", 0, 0.165, 0.5]], "relaxed_in": "r²SCAN+rVV10", "starting_structure": "a guess, made by putting other elements into another crystal's structure, with its cell estimated from like compounds, by learned potentials and a fit to DFT's volumes"}, "values": {"filled_shells": {"At 6p": {"electrons_per_atom": 5.7, "centre_eV": -0.47, "lower_mark_eV": -2.0, "upper_mark_eV": -0.1}, "Br 4p": {"electrons_per_atom": 5.7, "centre_eV": -1.57, "lower_mark_eV": -2.4, "upper_mark_eV": -0.9}}, "shares_within_0.3_eV_of_the_valence_band_top_percent": {"At 6p": 72, "Br 4p": 27, "the rest": 2}, "shares_within_0.3_eV_of_the_conduction_band_bottom_percent": {"Br 4p": 2, "At 6p": 1, "the rest": 97}, "shares_of_the_highest_filled_state_percent": {"At 6p": 71, "Br 4p": 28, "the rest": 1}, "shares_of_the_lowest_empty_state_percent": {"the rest": 100}}, "ground_state": {"method": "r²SCAN+rVV10", "program": "our DFT code", "energy_above_hull_meV_per_atom": 16, "magnetic_order": "none"}, "notes_on_the_results": {"notes": ["The rest of the states lies in shells that aren't named, such as most elements' outer s, or in no orbital, as between the atoms. At the conduction-band bottom it is so large that the named shells are a poor description. Most metals' empty p shells aren't projected on, so their neighbours' counts and shares take in part of that weight."]}, "run_times": {"this_property": ["Our DFT code, r²SCAN+rVV10 single point with density of states (12 atoms, 4×4×4 k-mesh, 648-point k-mesh for the density of states): 38 s on 16 vCPUs (Intel Xeon)."]}}